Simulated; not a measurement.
{"formula": "Ti2Ni3Sn2", "space_group": "R3m", "property": "orbital make-up of the electronic states", "method": {"name": "r²SCAN, with Löwdin's projections of the states", "program": "our DFT code", "known_error": "In our tests on 61 crystals, our DFT code and VASP agreed within 0.05 eV on a centre and 1 point on a share nine times in ten, but another choice of orbitals often changes a share by 10 to 60% of itself, and typically moves a centre by 0.1 eV, or by 0.3 for an early metal's d and 0.7 for a metal's p."}, "notes": ["Our DFT code projects the states on free atoms' orbitals, made orthogonal by Löwdin's method, and our own script averages over energy, so counts and shares are approximate.", "A shell's centre is the mean energy of the middle 80% of its filled states, over all its element's atoms, and its marks are the means around their 10% and 90% points. Its count includes its share of the bonds, so a formally empty shell has one too.", "Energies are from the Fermi level, and states are counted down to −12 eV, or −17 for Ti 3d, Sn 5s and Sn 5p. A shell may have gaps between its marks, so its centre is a mean and needn't be a level. Weight in a distant band can pull a mark far out, and the centre too.", "Densities of states are of both spins, and are converged to about 5%, except beside narrow peaks and in dips. Those at the Fermi level are averaged over about 0.1 eV, so beside a steep edge they take in its tail.", "The rest of the states lies in shells that aren't named, such as most elements' outer s, or in no orbital, as between the atoms. Most metals' empty p shells aren't projected on, so their neighbours' counts and shares take in part of that weight.", "These states are calculated without spin–orbit coupling, which would split Sn 5p."], "structure": {"cell": {"a": 4.239, "c": 20.736}, "sites": [["Ti", "3a", 0, 0, 0], ["Ti", "3a", 0, 0, 0.4948], ["Ni", "3a", 0, 0, 0.1229], ["Ni", "3a", 0, 0, 0.6223], ["Ni", "3a", 0, 0, 0.873], ["Sn", "3a", 0, 0, 0.2508], ["Sn", "3a", 0, 0, 0.7452]], "relaxed_in": "r²SCAN", "starting_structure": "a guess, made by putting other elements into another crystal's structure, and relaxing or resizing it with learned potentials"}, "values": {"filled_shells": {"Ti 3d": {"electrons_per_atom": 2.9, "centre_eV": -2.21, "lower_mark_eV": -5.0, "upper_mark_eV": -0.3}, "Ni 3d": {"electrons_per_atom": 8.9, "centre_eV": -2.31, "lower_mark_eV": -3.6, "upper_mark_eV": -1.0}, "Sn 5s": {"electrons_per_atom": 1.4, "centre_eV": -8.57, "lower_mark_eV": -10.0, "upper_mark_eV": -4.7}, "Sn 5p": {"electrons_per_atom": 3.3, "centre_eV": -3.67, "lower_mark_eV": -5.8, "upper_mark_eV": -1.1}}, "states_at_the_fermi_level_per_eV_per_atom": 0.49, "mean_states_per_eV_per_atom_in_ranges_from_the_fermi_level": {"−1.5 to 0 eV": 0.71, "−0.3 to 0 eV": 0.7, "0 to 0.3 eV": 0.34, "0 to 1.5 eV": 1.0}, "shares_at_the_fermi_level_percent": {"Ti 3d": 46, "Ni 3d": 40, "Sn 5p": 9, "the rest": 5}, "states_at_the_fermi_level_per_eV_per_atom_of_its_element": {"Ti 3d": 0.78, "Ni 3d": 0.46, "Sn 5s": 0.008, "Sn 5p": 0.15}}, "ground_state": {"method": "r²SCAN", "program": "our DFT code", "energy_above_hull_meV_per_atom": 68, "magnetic_order": "none"}, "notes_on_the_results": {"notes": ["Within 1.5 eV of the Fermi level the density of states, per eV and atom and averaged over about 0.1 eV, is highest (2.37) at +1.10 eV. It stays above half of that from +0.93 to +1.48 eV. Within 1.5 eV of the Fermi level it is lowest (0.12) at −0.75 eV."]}, "run_times": {"this_property": ["Our DFT code, r²SCAN single point with density of states (7 atoms, 10×10×10 k-mesh, 18×18×18 k-mesh for the density of states): 51 s on 16 vCPUs (AMD EPYC)."]}}